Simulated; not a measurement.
{"formula": "La12Cr5C15", "space_group": "P-62m", "property": "altermagnetism and spin splitting", "method": {"name": "r²SCAN", "program": "dft", "known_error": "Its classing of a given order agreed with a second analysis for all 137 antiferromagnets in our tests, so it is as sure as the calculated order and structure."}, "notes": ["The remaining notes are on the crystal's structure and ground state.", "r²SCAN can give a metal moments that are too large, or that the real one lacks, and can choose the wrong order."], "structure": {"cell": {"a": 10.963, "c": 5.478}, "sites": [["La", "3f", 0.207, 0, 0], ["La", "3f", 0.583, 0, 0], ["La", "6k", 0.1865, 0.4609, 0.5], ["Cr", "2c", "1/3", "2/3", 0], ["Cr", "3g", 0.8598, 0, 0.5], ["C", "3g", 0.1975, 0, 0.5], ["C", "3g", 0.5646, 0, 0.5], ["C", "3g", 0.687, 0, 0.5], ["C", "6j", 0.1957, 0.483, 0]], "relaxed_in": "r²SCAN", "starting_structure": "a guess, made by putting other elements into another crystal's structure, and relaxing or resizing it with learned potentials"}, "values": {"is_altermagnet": false, "largest_spin_moment_within_a_sphere_μB": 0.47}, "ground_state": {"method": "r²SCAN", "program": "dft", "energy_above_hull_meV_per_atom": 0, "magnetic_order": "antiferromagnetic"}, "notes_on_the_results": {"notes": ["In the calculated order, spins are parallel out to 2.66 Å, and opposed in all of the Cr2–Cr2 pairs at 5.48 Å and in all at 6.09 Å. An element's sites are numbered as they come in the structure. The real crystal's pattern can be another.", "It isn't an altermagnet, since a translation takes one spin's atoms to the other's, which makes the two spins' bands the same at every k-point. None of the orders that were searched is one."]}}